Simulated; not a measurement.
{"material": "amorphous Si₇₉Mg₂₁ oxynitride with 8% N", "family": "silicate, aluminate and oxynitride glasses", "design": {"Al": 0, "Mg": 21, "Sr": 0, "La": 0, "Y": 0, "Sc": 0, "Ta": 0, "Ti": 0, "nitrogen": 8}, "nominal_atomic_percent": {"Si": 29.03, "Mg": 7.72, "O": 58.19, "N": 5.06}, "method": "One small cell of this glass, which a learned potential quenched from the melt. r²SCAN in the DFT code relaxed the atoms without spin, in a cell whose volume the potential had set, and HSE06 was run on the result. A gap lies between a cell's highest filled and lowest empty levels at Γ, so tail and defect states count. The formation energy is from the elements' crystals and O₂ and N₂ molecules, with no correction. The quench is many orders of magnitude faster than any real melt's, and the glass has no hydrogen or pores, so a deposited film may be denser or lighter. This composition may crystallise, unmix or lose nitrogen when it is really melted.", "check_against_measurements": "None of these values has been checked against measurements.", "atoms_in_the_cell": {"Mg": 6, "N": 4, "O": 46, "Si": 23}, "shows_crystalline_order": false, "formation_energy_ev_per_atom": -2.739, "r2scan_gap_ev": 3.574, "hse06_gap_ev": 4.49, "relaxation": {"converged": true, "steps": 5, "energy_change_ev": -0.075, "largest_force_left_ev_per_angstrom": 0.034}, "structure_from_the_learned_potential": {"cubic_cell_side_angstrom": 10.276, "positions_angstrom": {"Mg": [[8.443, 4.06, 3.294], [4.75, 1.484, 7.283], [5.249, 5.973, 9.076], [5.82, 3.154, 9.56], [3.136, 4.062, 7.949], [6.494, 8.41, 6.68]], "N": [[3.063, 0.986, 1.31], [3.249, 8.634, 7.736], [9.762, 2.635, 2.976], [6.128, 7.167, 3.039]], "O": [[2.035, 8.691, 1.751], [3.604, 3.022, 6.321], [0.049, 2.653, 0.299], [1.639, 9.744, 9.698], [10.244, 7.992, 4.969], [5.08, 1.311, 5.257], [1.84, 1.555, 3.574], [4.107, 1.932, 9.102], [10.098, 6.057, 6.732], [5.67, 7.733, 8.498], [2.146, 6.969, 5.954], [4.173, 4.483, 9.962], [4.885, 9.367, 4.0], [2.455, 3.6, 1.654], [7.199, 9.966, 5.341], [8.255, 1.279, 1.066], [2.615, 6.181, 1.063], [7.693, 6.827, 0.693], [7.804, 4.332, 1.574], [8.043, 4.48, 6.452], [1.703, 4.423, 9.503], [0.378, 0.431, 1.523], [3.858, 5.863, 7.616], [5.56, 10.037, 7.552], [8.746, 7.937, 2.772], [7.789, 2.196, 5.38], [9.375, 4.98, 9.763], [9.024, 5.743, 4.339], [4.767, 7.466, 5.632], [4.028, 2.825, 3.456], [6.573, 0.947, 3.103], [0.187, 2.998, 8.064], [6.765, 4.854, 9.48], [1.561, 0.688, 7.437], [0.615, 8.49, 7.525], [0.551, 2.417, 5.641], [6.268, 2.782, 7.587], [9.212, 0.807, 7.035], [7.73, 7.122, 6.267], [4.415, 9.662, 9.975], [5.846, 3.806, 5.142], [3.397, 7.213, 3.401], [9.664, 0.464, 4.492], [5.772, 1.4, 0.656], [6.962, 9.258, 1.375], [0.818, 6.648, 2.888]], "Si": [[2.835, 2.244, 2.492], [4.266, 0.947, 0.107], [6.968, 3.322, 6.258], [7.913, 5.247, 0.28], [0.154, 3.798, 9.481], [8.638, 5.893, 6.011], [4.509, 2.869, 4.993], [9.728, 1.791, 1.526], [2.777, 4.677, 0.495], [7.28, 7.739, 2.01], [1.775, 9.467, 8.113], [4.867, 7.706, 3.919], [9.765, 7.118, 3.683], [5.926, 0.229, 4.377], [6.916, 0.57, 1.553], [0.325, 1.711, 7.087], [1.764, 10.091, 1.013], [8.487, 0.735, 5.57], [4.737, 9.038, 8.52], [2.239, 7.198, 2.291], [0.33, 1.799, 4.139], [0.637, 7.397, 6.332], [3.538, 7.19, 6.744]]}}, "structure_relaxed_by_dft": {"cubic_cell_side_angstrom": 10.276, "positions_angstrom": {"Mg": [[8.498, 4.124, 3.257], [4.75, 1.484, 7.287], [5.265, 5.967, 9.055], [5.831, 3.128, 9.545], [3.132, 4.101, 7.941], [6.483, 8.407, 6.708]], "N": [[3.069, 0.981, 1.322], [3.242, 8.623, 7.764], [9.783, 2.651, 2.975], [6.138, 7.149, 3.059]], "O": [[2.037, 8.686, 1.743], [3.604, 3.016, 6.332], [0.031, 2.666, 0.29], [1.639, 9.777, 9.698], [10.246, 7.992, 4.969], [5.097, 1.327, 5.267], [1.842, 1.553, 3.583], [4.126, 1.91, 9.118], [10.101, 6.062, 6.738], [5.675, 7.735, 8.513], [2.141, 6.968, 5.971], [4.152, 4.49, 9.927], [4.888, 9.367, 4.019], [2.464, 3.588, 1.649], [7.199, 9.974, 5.357], [8.258, 1.281, 1.074], [2.632, 6.17, 1.065], [7.647, 6.81, 0.683], [7.841, 4.309, 1.537], [8.04, 4.486, 6.447], [1.689, 4.416, 9.503], [0.383, 0.452, 1.543], [3.87, 5.872, 7.602], [5.535, 10.029, 7.559], [8.756, 7.919, 2.748], [7.797, 2.202, 5.38], [9.355, 4.988, 9.717], [9.033, 5.762, 4.345], [4.761, 7.461, 5.638], [4.021, 2.838, 3.465], [6.578, 0.943, 3.105], [0.175, 2.993, 8.054], [6.759, 4.833, 9.471], [1.559, 0.689, 7.442], [0.598, 8.508, 7.515], [0.546, 2.407, 5.636], [6.269, 2.77, 7.58], [9.216, 0.797, 7.027], [7.742, 7.144, 6.278], [4.414, 9.643, 9.998], [5.833, 3.822, 5.147], [3.396, 7.217, 3.403], [9.65, 0.468, 4.482], [5.78, 1.388, 0.662], [6.939, 9.246, 1.383], [0.821, 6.634, 2.881]], "Si": [[2.834, 2.24, 2.5], [4.277, 0.927, 0.12], [6.962, 3.322, 6.248], [7.904, 5.244, 0.262], [0.136, 3.806, 9.467], [8.639, 5.91, 6.019], [4.509, 2.871, 5.002], [9.724, 1.809, 1.524], [2.776, 4.667, 0.485], [7.272, 7.723, 2.012], [1.77, 9.46, 8.117], [4.874, 7.7, 3.925], [9.774, 7.132, 3.677], [5.927, 0.231, 4.39], [6.925, 0.558, 1.56], [0.323, 1.703, 7.083], [1.764, 10.094, 1.015], [8.483, 0.737, 5.569], [4.738, 9.029, 8.537], [2.239, 7.184, 2.289], [0.324, 1.793, 4.132], [0.633, 7.406, 6.332], [3.537, 7.204, 6.745]]}}, "run_times": ["a learned potential's quench at 7 K/ps in LAMMPS, 4 melts to a run, 4 runs (400 atoms): 4,902 to 4,973 s each on 4 vCPUs (AMD EPYC).", "a learned potential's quench of 6 small cells in LAMMPS (79 atoms): 225 s on 4 vCPUs (AMD EPYC).", "r²SCAN relaxation, 6 runs (79 atoms): 14 to 69 s each on 16 vCPUs (AMD EPYC, Intel Xeon).", "r²SCAN single point, 6 runs (79 atoms): 6 to 14 s each on 16 vCPUs (AMD EPYC, Intel Xeon).", "HSE06 single point, 6 runs (79 atoms): 14 to 55 s each on 16 vCPUs (AMD EPYC, Intel Xeon)."]}